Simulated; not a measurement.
{"formula": "Cs2TaSeBr5", "space_group": "I4mm", "property": "effective masses", "method": {"name": "r²SCAN+rVV10 without spin–orbit coupling or phonons, as the bare bands' conductivity masses, averaged over each edge's carriers at 300 K", "program": "The DFT code and BoltzTraP2 26.3.1", "known_error": "In our tests against HSE06 with spin–orbit coupling, r²SCAN's mean masses were 8% off for the electrons of 12 semiconductors and 13% off for the holes of nine, which were mostly too light."}, "notes": ["A carrier's mass is the harmonic mean over directions.", "The distance to the next band is the least at one k-point, among the states within 0.1 eV of the edge.", "Spin–orbit coupling on its heavy atoms can change the masses markedly.", "Spin–orbit coupling splits a degenerate valence top, and can make the holes' density-of-states mass lighter.", "Coordinates of k are in the reciprocal axes of the conventional cell.", "The remaining notes are on the crystal's structure and ground state.", "The gap of a halide in r²SCAN+rVV10 is typically 25 to 35% too narrow, by our tests."], "values": {"electron_mass_mₑ": 1.6, "electron_masses_by_direction_mₑ": {"in the ab plane": 1.1, "along c": 18}, "electron_density_of_states_mass_mₑ": 2.4, "effective_density_of_conduction_states_at_300_K_per_cm3": 9.1e+19, "conduction_bottom_at": "zone-boundary point k = (0, 0, 1)", "distance_to_the_next_conduction_band_eV": 0.59, "hole_mass_mₑ": 1.6, "hole_masses_by_direction_mₑ": {"in the ab plane": 2.5, "along c": 0.96}, "hole_density_of_states_mass_mₑ": 3.8, "effective_density_of_valence_states_at_300_K_per_cm3": 1.9e+20, "valence_top_at": "Γ", "distance_to_the_next_valence_band_eV": 0.0}, "structure": {"cell": {"a": 7.479, "c": 10.85}, "sites": [["Cs", "4b", 0, 0.5, 0], ["Ta", "2a", 0, 0, 0.226], ["Se", "2a", 0, 0, 0.0114], ["Br", "2a", 0, 0, 0.4812], ["Br", "8c", 0.2412, 0.2412, 0.2513]], "relaxed_in": "r²SCAN+rVV10", "starting_structure": "a guess, made by putting other elements into another crystal's structure, and relaxing or resizing it with learned potentials"}, "ground_state": {"method": "r²SCAN+rVV10", "program": "dft", "energy_above_hull_meV_per_atom": 0, "magnetic_order": "none"}, "notes_on_the_results": {"notes": ["Two bands meet at the valence top, to within 5 meV."]}, "run_times": {"this_property": ["r²SCAN+rVV10 single point with band energies (9 atoms, 3×3×3 k-mesh, bands at 27 k-points): 15 s on 4 vCPUs (Intel Xeon).", "r²SCAN+rVV10 single point with band energies, 4 runs (9 atoms, 3×3×3 k-mesh): from 13 s (bands at 161 k-points) to 22 s (bands at 320 k-points) on 16 vCPUs, summing to 62 s.", "BoltzTraP2, band interpolation and Boltzmann transport (9 atoms, 4 bands, 402 irreducible k-points): 5 s on 4 vCPUs (AMD EPYC).", "Together these used 18 vCPU-minutes."]}}